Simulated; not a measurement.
{"subject": "Diffusion of Pd along the Σ9 (221)[1-10] symmetric tilt boundary of Au (fcc)", "series": ["Solutes and the host's own atoms diffusing along the Σ9 (221)[1-10] symmetric tilt boundary of Au (fcc), in which the moving element changes", "Diffusion of Pd along grain boundaries of Au (fcc), in which the boundary changes", "Diffusion of Pd along the Σ9 (221)[1-10] symmetric tilt boundary of metals, in which the host changes"], "method": "Plane-wave PAW r²SCAN, at a cutoff of 420 eV, with no spin–orbit coupling, zero-point energy, tunnelling or entropy. The periodic cell has 114 sites and one defect, 8.7 Å from its images. Its size is fixed, as are the atoms at its second boundary, 13.4 Å away. The perfect crystal's cell has 108 sites, and meshes that are about as dense. A learned potential proposed the defect's forms and the hops between them, some of several atoms at once, within about 4.5 Å of the boundary. An optimiser of ours then relaxed on r²SCAN's forces the forms that might be lowest, and the forms and saddles of the lowest routes, aiming at 0.03 eV/Å, on 5 k-points and with a Gaussian smearing of 0.25 eV. Those runs had no spin. It passed by those of the host's hops that the potential, corrected by the case's DFT results, put about 0.3 eV or more under their route's top. Each relaxed hop was traced from end to end, in steps that move no atom by more than about 1 Å, so a short one may have no points but its ends and its top. No frequencies were calculated. Each energy is a single point on 28 k-points, with a search for lower electronic states, extrapolated from a smearing of 0.15 eV. There the program solves a few k-points and interpolates to the rest, and the search's trials take a coarser mesh. The other methods are such single points on r²SCAN's deciding structures, on 28 k-points, scaled to their own volume of Au: PBEsol (360 eV, lengths × 0.9893) and RPBE (360 eV, lengths × 1.0183). Lengths, charges and moments are r²SCAN's. A route is a chain of hops that carries Pd on without end, at least partly along the named direction, and its migration barrier is its highest point over that defect's lowest form. A guest and its vacancy or extra atom travel together, within about half the cell's width, so routes on which they part are left out. Each activation energy counts from the lowest state in its own cell, so where the boundary binds the mover it can have a higher one than the crystal and still carry more. An activation energy adds the cost of forming that defect from the lowest state of Pd in the same cell, with the host's atoms taken from or given to the perfect crystal.", "known_errors": "In random cases without a gap, a second search, twice as hard and on another potential, changed the easiest direction's value by 0.03 eV on average (2% of the mean value), and by over 0.1 eV in 4 of 32, and the other direction's by 0.02 eV on average (1% of the mean value), and by over 0.1 eV in 3 of 32. In tests, mostly of metals' grain boundaries, a new search in a cell of about twice the area changed the easiest direction's value by 0.15 eV on average (8% of the mean value), and by over 0.1 eV in 7 of 12, and the other direction's by 0.13 eV on average (6% of the mean value), and by over 0.1 eV in 3 of 11. One ordered boundary or interface at 0 K isn't a real one, which is more disordered and has many routes.", "lab_check": "This sort missed its lab check, of activation energies in metals. Differences between guests in one metal were off by 0.41 eV, or 148% of their measured size. Differences between metals' self-diffusion were off by 0.50 eV, or 54% of their measured size. Most guests' measurements are of the triple product, which includes segregation, and were compared with the route's top over the guest in the perfect crystal. The median of three of our higher-energy boundaries stood for a polycrystal. Each was taken in its easiest direction, though a real polycrystal needs the harder ones too.", "clean_boundary": {"method": "r²SCAN", "crystal": "fcc", "sigma": 9, "disorientation_deg": 38.94, "energy_J_m2": 0.301, "excess_volume_A": 0.35, "work_of_separation_J_m2": 1.64, "roomiest_hole_radius_A": 2.25, "roomiest_hole_radius_in_the_bulk_A": 2.06, "repeat_in_coincidence_cells": 1, "found_by": "A search of 3,316 trials on interatomic potentials, ranked by the learned PET-MAD, varied the grains' slide, the boundary's number of atoms and its repeat, at the crystal's composition. r²SCAN relaxed the lowest candidates, and this is the lowest of those that ended soundly, or the simplest that ties with it."}, "doubts": ["Some of these results are doubtful; see the notes after them."], "in_the_perfect_crystal": [{"defect": "Pd on a site", "searched": {"PET-MAD": {"starts": 5, "forms": 1}, "r²SCAN": {"forms": 1}}, "forms": [{"form": "A", "Pd": {"neighbours_A": {"Au": [2.89, 2.89, 2.89, 2.89, 2.89, 2.89, 2.89, 2.89, 2.89, 2.89, 2.89, 2.9]}, "next_atom_beyond_those_A": 4.12, "Voronoi_volume_A3": 17.1, "from_the_nearest_Au_site_A": 0.0, "Bader_charge_e": 0.08}, "over_the_lowest_form_eV": {"r²SCAN": 0.0}}], "lowest_form_over_the_lowest_state_of_Pd_here_eV": {"r²SCAN": 0.0, "PBEsol": 0.0, "RPBE": 0.0}}, {"defect": "Pd in place of Au, with one Au vacancy", "searched": {"PET-MAD": {"starts": 20, "forms": 4, "paths": 6}, "r²SCAN": {"forms": 4, "paths": 1}}, "forms": [{"form": "A", "Pd": {"neighbours_A": {"Au": [2.88, 2.88, 2.88, 2.88, 2.88, 2.88, 2.88, 2.88, 2.9, 2.9, 2.9, 2.9]}, "next_atom_beyond_those_A": 4.12, "Voronoi_volume_A3": 17.0, "from_the_nearest_Au_site_A": 0.02, "Bader_charge_e": 0.08}, "emptiest_Au_site_before_it_was_emptied": {"neighbours_A": {"Au": [2.92, 2.92, 2.92, 2.92, 2.92, 2.92, 2.92, 2.92, 2.92, 2.92, 2.92, 2.92]}, "next_atom_beyond_those_A": 4.12, "Voronoi_volume_A3": 17.5}, "nearest_atom_to_that_site_now_A": 2.84, "Pd_to_that_A": 4.11, "over_the_lowest_form_eV": {"r²SCAN": 0.0}}, {"form": "B", "Pd": {"neighbours_A": {"Au": [2.89, 2.89, 2.89, 2.89, 2.89, 2.89, 2.89, 2.89, 2.89, 2.9, 2.9, 2.94]}, "next_atom_beyond_those_A": 4.12, "Voronoi_volume_A3": 17.2, "from_the_nearest_Au_site_A": 0.0, "Bader_charge_e": 0.08}, "emptiest_Au_site_before_it_was_emptied": {"neighbours_A": {"Au": [2.92, 2.92, 2.92, 2.92, 2.92, 2.92, 2.92, 2.92, 2.92, 2.92, 2.92, 2.92]}, "next_atom_beyond_those_A": 4.12, "Voronoi_volume_A3": 17.5}, "nearest_atom_to_that_site_now_A": 2.85, "Pd_to_that_A": 5.83, "over_the_lowest_form_eV": {"r²SCAN": 0.03}}, {"form": "C", "Pd": {"neighbours_A": {"Au": [2.84, 2.85, 2.85, 2.85, 2.88, 2.88, 2.88, 2.88, 2.89, 2.89, 2.9]}, "next_atom_beyond_those_A": 4.08, "Voronoi_volume_A3": 17.9, "from_the_nearest_Au_site_A": 0.0, "Bader_charge_e": 0.08}, "emptiest_Au_site_before_it_was_emptied": {"neighbours_A": {"Au": [2.92, 2.92, 2.92, 2.92, 2.92, 2.92, 2.92, 2.92, 2.92, 2.92, 2.92, 2.92]}, "next_atom_beyond_those_A": 4.12, "Voronoi_volume_A3": 17.5}, "nearest_atom_to_that_site_now_A": 2.82, "Pd_to_that_A": 2.92, "over_the_lowest_form_eV": {"r²SCAN": 0.11}}], "lowest_form_over_the_lowest_state_of_Pd_here_eV": {"r²SCAN": 0.44, "PBEsol": 0.63, "RPBE": 0.3}, "main_hops": [{"hop": 1, "between_forms": ["C", "C"], "atoms_that_move_A": [["Pd", 2.92]], "Pd_at_the_top": {"neighbours_A": {"Au": [2.67, 2.67, 2.67, 2.67, 3.05, 3.05, 3.05, 3.06]}, "next_atom_beyond_those_A": 3.8, "Voronoi_volume_A3": 21.2, "Bader_charge_e": 0.08}, "top_over_its_two_ends_eV": {"r²SCAN": [0.84, 0.84]}, "top_over_the_lowest_form_eV": {"r²SCAN": 0.95}}], "lowest_route_in_any_direction": {"hops_in_a_repeat": 4, "repeat_A": 2.91, "highest_hop": 1, "migration_barrier_eV": {"r²SCAN": 0.95, "PBEsol": 1.13, "RPBE": 0.88}}}, {"defect": "Pd as an interstitial, or on a site beside an interstitial Au atom", "not_calculated": "The learned potential put this defect's forms, and any routes that it found, over 1 eV above another's."}], "at_the_boundary": [{"defect": "Pd on a site", "searched": {"PET-MAD": {"starts": 22, "forms": 6}, "r²SCAN": {"forms": 3}}, "forms": [{"form": "A", "Pd": {"height_A": 3.33, "neighbours_A": {"Au": [2.83, 2.85, 2.85, 2.87, 2.9, 2.9, 2.9, 2.9, 2.92, 2.92, 2.92, 2.92]}, "next_atom_beyond_those_A": 4.07, "Voronoi_volume_A3": 17.1, "from_the_nearest_Au_site_A": 0.03, "Bader_charge_e": 0.08}, "over_the_lowest_form_eV": {"r²SCAN": 0.0}}, {"form": "B", "Pd": {"height_A": 3.98, "neighbours_A": {"Au": [2.85, 2.86, 2.87, 2.87, 2.88, 2.89, 2.9, 2.9, 2.92, 2.92, 2.96, 2.96]}, "next_atom_beyond_those_A": 4.1, "Voronoi_volume_A3": 17.2, "from_the_nearest_Au_site_A": 0.02, "Bader_charge_e": 0.09}, "over_the_lowest_form_eV": {"r²SCAN": 0.03}}], "lowest_form_over_the_lowest_state_of_Pd_here_eV": {"r²SCAN": 0.0, "PBEsol": 0.0, "RPBE": 0.0}}, {"defect": "Pd in place of Au, with one Au vacancy", "searched": {"PET-MAD": {"starts": 132, "forms": 101, "paths": 239}, "r²SCAN": {"forms": 18, "paths": 13, "further_tops_looked_at": 13}}, "forms": [{"form": "A", "Pd": {"height_A": 3.34, "neighbours_A": {"Au": [2.83, 2.84, 2.85, 2.85, 2.89, 2.89, 2.91, 2.91, 2.94, 2.94, 2.94, 2.95]}, "next_atom_beyond_those_A": 4.07, "Voronoi_volume_A3": 17.1, "from_the_nearest_Au_site_A": 0.02, "Bader_charge_e": 0.09}, "emptiest_Au_site_before_it_was_emptied": {"height_A": 3.98, "neighbours_A": {"Au": [2.88, 2.89, 2.89, 2.89, 2.92, 2.92, 2.92, 2.92, 2.94, 2.94, 3.0, 3.0]}, "next_atom_beyond_those_A": 4.1, "Voronoi_volume_A3": 17.7}, "nearest_atom_to_that_site_now_A": 2.68, "Pd_to_that_A": 5.06, "over_the_lowest_form_eV": {"r²SCAN": 0.0}}, {"form": "B", "Pd": {"height_A": 1.2, "neighbours_A": {"Au": [2.77, 2.78, 2.8, 2.84, 2.85, 2.88, 2.91, 2.91, 2.92, 3.4]}, "next_atom_beyond_those_A": 3.97, "Voronoi_volume_A3": 19.4, "from_the_nearest_Au_site_A": 0.16, "Bader_charge_e": 0.08}, "emptiest_Au_site_before_it_was_emptied": {"height_A": 0.62, "neighbours_A": {"Au": [2.75, 2.84, 2.86, 2.86, 2.86, 2.86, 2.87, 2.87, 2.92, 2.92]}, "next_atom_beyond_those_A": 4.01, "Voronoi_volume_A3": 18.3}, "nearest_atom_to_that_site_now_A": 1.87, "Pd_to_that_A": 2.75, "host_atoms_well_off_their_sites": 1, "over_the_lowest_form_eV": {"r²SCAN": 0.47}}, {"form": "C", "Pd": {"height_A": 1.32, "neighbours_A": {"Au": [2.72, 2.8, 2.82, 2.82, 2.87, 2.87, 2.88, 2.88, 2.88, 2.88]}, "next_atom_beyond_those_A": 4.01, "Voronoi_volume_A3": 18.5, "from_the_nearest_Au_site_A": 0.05, "Bader_charge_e": 0.08}, "emptiest_Au_site_before_it_was_emptied": {"height_A": 1.82, "neighbours_A": {"Au": [2.85, 2.85, 2.87, 2.87, 2.9, 2.9, 2.92, 2.92, 2.94, 3.0, 3.0]}, "next_atom_beyond_those_A": 3.64, "Voronoi_volume_A3": 18.5}, "nearest_atom_to_that_site_now_A": 2.73, "Pd_to_that_A": 3.67, "over_the_lowest_form_eV": {"r²SCAN": 0.48}}, {"form": "D", "Pd": {"height_A": 0.48, "neighbours_A": {"Au": [2.71, 2.74, 2.77, 2.78, 2.79, 2.8, 2.94, 3.14, 3.38]}, "next_atom_beyond_those_A": 3.43, "Voronoi_volume_A3": 19.1, "from_the_nearest_Au_site_A": 1.03, "Bader_charge_e": 0.09}, "emptiest_Au_site_before_it_was_emptied": {"height_A": 1.27, "neighbours_A": {"Au": [2.75, 2.86, 2.86, 2.88, 2.9, 2.9, 2.92, 2.92, 2.93, 2.93]}, "next_atom_beyond_those_A": 3.64, "Voronoi_volume_A3": 19.1}, "nearest_atom_to_that_site_now_A": 1.77, "Pd_to_that_A": 1.94, "host_atoms_well_off_their_sites": 3, "over_the_lowest_form_eV": {"r²SCAN": 0.6}}], "lowest_form_over_the_lowest_state_of_Pd_here_eV": {"r²SCAN": 0.38, "PBEsol": 0.56, "RPBE": 0.23}, "main_hops": [{"hop": 1, "between_forms": ["D", "one that isn't listed"], "atoms_that_move_A": [["Au", 1.27], ["Pd", 1.06], ["Au", 0.97], ["Au", 0.89]], "Pd_at_the_top": {"height_A": 0.54, "neighbours_A": {"Au": [2.71, 2.74, 2.75, 2.76, 2.8, 2.83, 2.91, 3.01, 3.24]}, "next_atom_beyond_those_A": 3.41, "Voronoi_volume_A3": 18.5, "Bader_charge_e": 0.08}, "top_over_the_lowest_form_eV": {"r²SCAN": 0.63}}, {"hop": 2, "between_forms": ["one that isn't listed", "one that isn't listed"], "atoms_that_move_A": [["Pd", 2.54]], "Pd_at_the_top": {"height_A": 0.16, "neighbours_A": {"Au": [2.8, 2.81, 2.81, 2.81, 3.05, 3.09, 3.16, 3.16, 3.39, 3.45]}, "next_atom_beyond_those_A": 3.61, "Voronoi_volume_A3": 21.9, "Bader_charge_e": 0.11}, "top_over_the_lowest_form_eV": {"r²SCAN": 0.66}}, {"hop": 3, "between_forms": ["one that isn't listed", "one that isn't listed"], "atoms_that_move_A": [["Au", 2.52], ["Au", 1.13]], "Au_at_the_top": {"height_A": 0.54, "neighbours_A": {"Au": [2.72, 2.75, 2.75, 2.84, 2.91, 3.07, 3.37], "Pd": [2.75]}, "next_atom_beyond_those_A": 3.48, "Voronoi_volume_A3": 20.7, "Bader_charge_e": -0.02}, "top_over_the_lowest_form_eV": {"r²SCAN": 0.66}}, {"hop": 4, "between_forms": ["one that isn't listed", "one that isn't listed"], "atoms_that_move_A": [["Au", 2.75]], "Au_at_the_top": {"height_A": 1.12, "neighbours_A": {"Pd": [2.7], "Au": [2.71, 2.73, 2.86, 2.95, 3.09, 3.15, 3.35]}, "next_atom_beyond_those_A": 3.55, "Voronoi_volume_A3": 22.1, "Bader_charge_e": -0.01}, "top_over_the_lowest_form_eV": {"r²SCAN": 0.68}}, {"hop": 5, "between_forms": ["D", "B"], "atoms_that_move_A": [["Pd", 1.83], ["Au", 1.01], ["Au", 0.97]], "Pd_at_the_top": {"height_A": 0.82, "neighbours_A": {"Au": [2.7, 2.72, 2.74, 2.75, 2.82, 2.98, 3.01]}, "next_atom_beyond_those_A": 3.38, "Voronoi_volume_A3": 19.7, "Bader_charge_e": 0.09}, "top_over_its_two_ends_eV": {"r²SCAN": [0.12, 0.24]}, "top_over_the_lowest_form_eV": {"r²SCAN": 0.72}}, {"hop": 6, "between_forms": ["B", "C"], "atoms_that_move_A": [["Au", 2.64], ["Au", 1.11]], "Au_at_the_top": {"height_A": 0.4, "neighbours_A": {"Au": [2.72, 2.73, 2.78, 2.89, 2.96], "Pd": [2.73]}, "next_atom_beyond_those_A": 3.37, "Voronoi_volume_A3": 22.0, "Bader_charge_e": -0.03}, "top_over_its_two_ends_eV": {"r²SCAN": [0.25, 0.24]}, "top_over_the_lowest_form_eV": {"r²SCAN": 0.72}}], "lowest_route_along_[1-10]": {"hops_in_a_repeat": 13, "repeat_A": {"[1-10]": 2.92, "[11-4]": 0.0}, "highest_hop": 5, "migration_barrier_eV": {"r²SCAN": 0.72, "PBEsol": 0.75, "RPBE": 0.74}}, "lowest_route_along_[11-4]": {"hops_in_a_repeat": 18, "repeat_A": {"[1-10]": 2.92, "[11-4]": 8.75}, "highest_hop": 6, "migration_barrier_eV": {"r²SCAN": 0.72, "PBEsol": 0.76, "RPBE": 0.74}}}, {"defect": "Pd as an interstitial, or on a site beside an interstitial Au atom", "searched": {"PET-MAD": {"starts": 147, "forms": 30, "paths": 953}, "r²SCAN": {"forms": 15, "paths": 8, "further_tops_looked_at": 30}}, "forms": [{"form": "A", "Pd": {"height_A": 3.41, "neighbours_A": {"Au": [2.79, 2.83, 2.84, 2.85, 2.87, 2.88, 2.88, 2.91, 2.91, 2.91, 2.91, 2.98]}, "next_atom_beyond_those_A": 4.05, "Voronoi_volume_A3": 16.9, "from_the_nearest_Au_site_A": 0.1, "Bader_charge_e": 0.08}, "Au_atom_farthest_off_a_site": {"height_A": 0.6, "neighbours_A": {"Au": [2.61, 2.68, 2.69, 2.71, 2.72, 2.72, 2.78, 2.78]}, "next_atom_beyond_those_A": 3.53, "Voronoi_volume_A3": 16.9, "from_the_nearest_Au_site_A": 2.05}, "Pd_to_that_A": 5.11, "host_atoms_well_off_their_sites": 1, "over_the_lowest_form_eV": {"r²SCAN": 0.0}}, {"form": "B", "Pd": {"height_A": 3.41, "neighbours_A": {"Au": [2.83, 2.84, 2.84, 2.86, 2.87, 2.87, 2.91, 2.92, 2.96, 2.96, 2.96, 2.97]}, "next_atom_beyond_those_A": 4.05, "Voronoi_volume_A3": 17.2, "from_the_nearest_Au_site_A": 0.11, "Bader_charge_e": 0.08}, "Au_atom_farthest_off_a_site": {"height_A": 0.64, "neighbours_A": {"Au": [2.6, 2.68, 2.69, 2.71, 2.71, 2.72, 2.77, 2.77]}, "next_atom_beyond_those_A": 3.48, "Voronoi_volume_A3": 16.8, "from_the_nearest_Au_site_A": 2.0}, "Pd_to_that_A": 4.24, "host_atoms_well_off_their_sites": 1, "over_the_lowest_form_eV": {"r²SCAN": 0.02}}, {"form": "C", "Pd": {"height_A": 4.12, "neighbours_A": {"Au": [2.74, 2.8, 2.84, 2.84, 2.85, 2.85, 2.89, 2.9, 2.97, 2.98, 3.02, 3.05]}, "next_atom_beyond_those_A": 4.03, "Voronoi_volume_A3": 17.1, "from_the_nearest_Au_site_A": 0.14, "Bader_charge_e": 0.08}, "Au_atom_farthest_off_a_site": {"height_A": 0.61, "neighbours_A": {"Au": [2.6, 2.68, 2.69, 2.71, 2.72, 2.72, 2.78, 2.78]}, "next_atom_beyond_those_A": 3.5, "Voronoi_volume_A3": 16.9, "from_the_nearest_Au_site_A": 2.03}, "Pd_to_that_A": 5.11, "host_atoms_well_off_their_sites": 1, "over_the_lowest_form_eV": {"r²SCAN": 0.04}}, {"form": "D", "Pd": {"height_A": 1.55, "neighbours_A": {"Au": [2.65, 2.72, 2.78, 2.8, 2.81, 2.84, 2.86, 2.87, 2.92, 3.09, 3.14]}, "next_atom_beyond_those_A": 3.87, "Voronoi_volume_A3": 17.3, "from_the_nearest_Au_site_A": 0.29, "Bader_charge_e": 0.07}, "Au_atom_farthest_off_a_site": {"height_A": 0.62, "neighbours_A": {"Au": [2.6, 2.69, 2.7, 2.71, 2.73, 2.75, 2.78], "Pd": [2.65]}, "next_atom_beyond_those_A": 3.46, "Voronoi_volume_A3": 16.7, "from_the_nearest_Au_site_A": 2.02}, "Pd_to_that_A": 2.65, "host_atoms_well_off_their_sites": 1, "over_the_lowest_form_eV": {"r²SCAN": 0.1}}, {"form": "E", "Pd": {"height_A": 0.61, "neighbours_A": {"Au": [2.57, 2.64, 2.65, 2.68, 2.69, 2.7, 2.73, 2.74]}, "next_atom_beyond_those_A": 3.48, "Voronoi_volume_A3": 16.3, "from_the_nearest_Au_site_A": 2.03, "Bader_charge_e": 0.03}, "over_the_lowest_form_eV": {"r²SCAN": 0.15}}, {"form": "F", "Pd": {"height_A": 1.28, "neighbours_A": {"Au": [2.75, 2.78, 2.8, 2.81, 2.86, 2.87, 2.88, 2.89, 2.91, 2.93]}, "next_atom_beyond_those_A": 3.6, "Voronoi_volume_A3": 18.4, "from_the_nearest_Au_site_A": 0.09, "Bader_charge_e": 0.09}, "Au_atom_farthest_off_a_site": {"height_A": 0.62, "neighbours_A": {"Au": [2.6, 2.68, 2.68, 2.71, 2.71, 2.72, 2.78, 2.8]}, "next_atom_beyond_those_A": 3.5, "Voronoi_volume_A3": 16.9, "from_the_nearest_Au_site_A": 2.02}, "Pd_to_that_A": 5.13, "host_atoms_well_off_their_sites": 1, "over_the_lowest_form_eV": {"r²SCAN": 0.19}}, {"form": "G", "Pd": {"height_A": 1.97, "neighbours_A": {"Au": [2.63, 2.65, 2.68, 2.68, 2.88, 2.89, 3.03, 3.05, 3.12, 3.14]}, "next_atom_beyond_those_A": 3.67, "Voronoi_volume_A3": 18.0, "from_the_nearest_Au_site_A": 1.02, "Bader_charge_e": 0.08}, "Au_atom_farthest_off_a_site": {"height_A": 0.04, "neighbours_A": {"Pd": [2.65], "Au": [2.81, 2.81, 2.83, 2.88, 2.88, 2.88, 2.89, 2.97, 2.97, 3.22]}, "next_atom_beyond_those_A": 3.99, "Voronoi_volume_A3": 17.5, "from_the_nearest_Au_site_A": 1.97}, "Pd_to_that_A": 2.65, "host_atoms_well_off_their_sites": 7, "over_the_lowest_form_eV": {"r²SCAN": 0.38}}], "lowest_form_over_the_lowest_state_of_Pd_here_eV": {"r²SCAN": 0.75, "PBEsol": 0.89, "RPBE": 0.69}, "main_hops": [{"hop": 1, "between_forms": ["one that isn't listed", "D"], "atoms_that_move_A": [["Au", 2.4], ["Au", 2.3]], "Au_at_the_top": {"height_A": 0.51, "neighbours_A": {"Pd": [2.57], "Au": [2.63, 2.74, 2.8, 2.8, 2.81, 2.83, 3.11, 3.24]}, "next_atom_beyond_those_A": 3.51, "Voronoi_volume_A3": 18.2, "Bader_charge_e": -0.04}, "top_over_the_lowest_form_eV": {"r²SCAN": 0.47}}, {"hop": 2, "between_forms": ["F", "D"], "atoms_that_move_A": [["Au", 2.5], ["Au", 2.37]], "Au_at_the_top": {"height_A": 0.52, "neighbours_A": {"Au": [2.6, 2.61, 2.76, 2.76, 2.82, 2.83, 3.06], "Pd": [2.81]}, "next_atom_beyond_those_A": 3.3, "Voronoi_volume_A3": 18.1, "Bader_charge_e": -0.03}, "top_over_its_two_ends_eV": {"r²SCAN": [0.31, 0.39]}, "top_over_the_lowest_form_eV": {"r²SCAN": 0.5}}, {"hop": 3, "between_forms": ["G", "one that isn't listed"], "atoms_that_move_A": [["Au", 1.84], ["Au", 1.69], ["Au", 1.49], ["Au", 1.45], ["Au", 1.37], ["Au", 1.04]], "Au_at_the_top": {"height_A": 0.09, "neighbours_A": {"Pd": [2.66], "Au": [2.68, 2.72, 2.72, 2.82, 2.84, 3.08, 3.13, 3.14]}, "next_atom_beyond_those_A": 3.66, "Voronoi_volume_A3": 18.8, "Bader_charge_e": -0.03}, "top_over_the_lowest_form_eV": {"r²SCAN": 0.52}}, {"hop": 4, "between_forms": ["G", "D"], "atoms_that_move_A": [["Pd", 2.04], ["Au", 1.98], ["Au", 1.78], ["Au", 1.75], ["Au", 1.46], ["Au", 1.46], ["Au", 1.44], ["Au", 1.0]], "Pd_at_the_top": {"height_A": 1.68, "neighbours_A": {"Au": [2.65, 2.67, 2.68, 2.68, 2.7, 2.85, 2.88, 2.89, 2.99, 3.38]}, "next_atom_beyond_those_A": 3.91, "Voronoi_volume_A3": 17.0, "Bader_charge_e": 0.05}, "top_over_its_two_ends_eV": {"r²SCAN": [0.16, 0.44]}, "top_over_the_lowest_form_eV": {"r²SCAN": 0.54}}, {"hop": 5, "between_forms": ["one that isn't listed", "D"], "atoms_that_move_A": [["Pd", 2.65], ["Au", 2.45], ["Au", 2.31]], "Pd_at_the_top": {"height_A": 1.79, "neighbours_A": {"Au": [2.63, 2.65, 2.66, 2.67, 2.78, 2.81, 2.86, 2.99, 3.11]}, "next_atom_beyond_those_A": 3.43, "Voronoi_volume_A3": 17.4, "Bader_charge_e": 0.07}, "top_over_the_lowest_form_eV": {"r²SCAN": 0.56}}, {"hop": 6, "between_forms": ["one that isn't listed", "E"], "atoms_that_move_A": [["Au", 2.66], ["Pd", 2.55], ["Au", 2.32]], "Pd_at_the_top": {"height_A": 0.99, "neighbours_A": {"Au": [2.61, 2.64, 2.67, 2.7, 2.73, 2.77, 2.81, 2.85]}, "next_atom_beyond_those_A": 3.47, "Voronoi_volume_A3": 17.5, "Bader_charge_e": 0.06}, "top_over_the_lowest_form_eV": {"r²SCAN": 0.56}}, {"hop": 7, "between_forms": ["F", "E"], "atoms_that_move_A": [["Au", 2.61], ["Au", 2.45], ["Pd", 2.38]], "Pd_at_the_top": {"height_A": 0.02, "neighbours_A": {"Au": [2.66, 2.7, 2.72, 2.74, 2.75, 2.81, 2.85]}, "next_atom_beyond_those_A": 3.22, "Voronoi_volume_A3": 18.5, "Bader_charge_e": 0.09}, "top_over_its_two_ends_eV": {"r²SCAN": [0.4, 0.44]}, "top_over_the_lowest_form_eV": {"r²SCAN": 0.59}}], "lowest_route_along_[1-10]": {"highest_hop": 4, "migration_barrier_eV": {"r²SCAN": 0.54, "PBEsol": 0.65, "RPBE": 0.52}}, "lowest_route_along_[11-4]": {"hops_in_a_repeat": 10, "repeat_A": {"[1-10]": 2.92, "[11-4]": 8.75}, "highest_hop": 7, "migration_barrier_eV": {"r²SCAN": 0.59, "PBEsol": 0.69, "RPBE": 0.55}}}], "result": {"in the perfect crystal": {"carried_in_r²SCAN_by": "Pd in place of Au, with one Au vacancy", "activation_energy_eV": {"r²SCAN": 1.38, "PBEsol": 1.75, "RPBE": 1.18}}, "along [1-10]": {"carried_in_r²SCAN_by": "Pd in place of Au, with one Au vacancy", "activation_energy_eV": {"r²SCAN": 1.1, "PBEsol": 1.31, "RPBE": 0.97}}, "along [11-4]": {"carried_in_r²SCAN_by": "Pd in place of Au, with one Au vacancy", "activation_energy_eV": {"r²SCAN": 1.1, "PBEsol": 1.32, "RPBE": 0.97}}, "segregation_energy_eV_negative_if_bound": {"r²SCAN": 0.04, "PBEsol": 0.03, "RPBE": 0.03}, "easiest_top_over_the_lowest_state_in_the_perfect_crystal_eV": {"r²SCAN": 1.14, "PBEsol": 1.34, "RPBE": 1.0}, "easiest_direction_less_the_perfect_crystal_eV": {"r²SCAN": -0.29, "PBEsol": -0.45, "RPBE": -0.21}, "agreement": "The methods agree on the sign. In r²SCAN, PBEsol and RPBE the activation energy is lower along the boundary. They span 0.24 eV, or 53% of the largest.", "with_the_segregation_energy_counted": {"about": "That difference plus the segregation energy is the change in the activation energy of the flux of Pd, while it's dilute and in equilibrium with the perfect crystal. A strongly bound one soon fills its sites, and then gains less.", "easiest_direction_less_the_perfect_crystal_eV": {"r²SCAN": -0.25, "PBEsol": -0.42, "RPBE": -0.18}, "agreement": "The methods agree on the sign. In r²SCAN, PBEsol and RPBE that flux has a lower activation energy along the boundary. They span 0.24 eV, or 57% of the largest."}, "log10_rates": {"about": "The common logarithm of (kT/h) exp(−E/kT), per second, with that activation energy as E. The prefactor is assumed, and entropies and correlation are left out, so it may be off by a few powers of ten.", "at_100_C": {"easiest direction": {"r²SCAN": -2.0, "PBEsol": -4.8, "RPBE": -0.2, "spread": 4.6}, "perfect crystal": {"r²SCAN": -5.7, "PBEsol": -10.7, "RPBE": -3.0, "spread": 7.7}}, "at_400_C": {"easiest direction": {"r²SCAN": 4.9, "PBEsol": 3.3, "RPBE": 5.9, "spread": 2.6}, "perfect crystal": {"r²SCAN": 2.8, "PBEsol": 0.0, "RPBE": 4.3, "spread": 4.3}}}}, "structures": {"of": "Pd in place of Au, with one Au vacancy, at the boundary, relaxed in r²SCAN", "cell_A": [[8.7493, 0.0, 0.0], [0.0, 8.7493, 0.0], [0.0, 0.0, 26.8131]], "boundary_at_z_A": 13.41, "symbols": "Au Au Au Au Au Au Au Au Au Au Au Au Au Au Au Au Au Au Au Au Au Au Au Au Au Au Au Au Au Au Au Au Au Au Au Au Au Au Au Au Au Au Au Au Au Au Au Au Au Au Au Au Au Au Au Au Au Au Au Au Au Au Au Au Au Au Au Au Au Au Au Au Au Au Au Au Au Au Au Au Au Au Au Au Au Au Au Au Au Au Au Au Au Au Au Au Au Au Au Au Au Au Au Au Au Au Au Au Au Au Au Au Pd", "lowest_form_A": [[2.19, 2.27, 0.62], [0.73, 4.65, 1.27], [2.19, 7.1, 1.82], [0.73, 2.72, 25.0], [2.19, 0.27, 25.54], [0.73, 6.65, 26.2], [5.1, 2.27, 0.62], [3.65, 4.65, 1.27], [5.1, 7.1, 1.82], [3.65, 2.72, 25.0], [5.1, 0.27, 25.54], [3.65, 6.65, 26.2], [8.02, 2.27, 0.62], [6.56, 4.65, 1.27], [8.02, 7.1, 1.82], [6.56, 2.72, 25.0], [8.02, 0.27, 25.54], [6.56, 6.65, 26.2], [0.73, 0.7, 2.52], [2.19, 3.15, 3.32], [0.73, 5.61, 3.99], [2.19, 8.02, 4.62], [0.73, 1.68, 5.34], [2.18, 4.14, 6.05], [0.71, 6.57, 6.72], [2.18, 0.24, 7.4], [0.74, 2.68, 8.08], [2.18, 5.12, 8.8], [0.68, 7.54, 9.41], [0.74, 3.67, 10.86], [2.19, 6.04, 11.55], [0.74, 8.49, 12.07], [2.19, 2.1, 12.75], [0.72, 6.51, 13.98], [2.18, 4.13, 14.62], [0.73, 1.68, 15.19], [2.18, 8.08, 15.88], [0.72, 5.63, 16.69], [2.19, 3.16, 17.35], [0.73, 0.74, 17.99], [2.19, 7.08, 18.71], [0.73, 4.63, 19.41], [2.19, 2.2, 20.09], [0.73, 8.52, 20.76], [2.19, 6.07, 21.46], [0.73, 3.66, 22.19], [2.19, 1.24, 22.82], [0.73, 7.52, 23.48], [2.19, 5.07, 24.3], [3.65, 0.7, 2.52], [5.11, 3.14, 3.34], [3.65, 5.61, 3.99], [5.11, 8.02, 4.63], [3.64, 1.68, 5.34], [5.11, 4.14, 6.05], [3.65, 6.57, 6.72], [5.13, 0.22, 7.41], [3.63, 2.68, 8.08], [5.12, 5.16, 8.81], [3.69, 7.54, 9.41], [5.1, 1.22, 10.05], [3.63, 3.66, 10.86], [5.11, 6.03, 11.53], [3.64, 8.5, 12.07], [5.12, 2.08, 12.76], [3.64, 6.51, 13.98], [5.1, 4.13, 14.62], [3.64, 1.68, 15.2], [5.1, 8.08, 15.88], [3.64, 5.63, 16.69], [5.1, 3.17, 17.36], [3.64, 0.74, 17.99], [5.1, 7.08, 18.71], [3.64, 4.63, 19.41], [5.1, 2.2, 20.09], [3.64, 8.52, 20.76], [5.1, 6.06, 21.46], [3.65, 3.66, 22.19], [5.1, 1.24, 22.82], [3.65, 7.52, 23.48], [5.1, 5.07, 24.3], [6.56, 0.7, 2.52], [8.02, 3.14, 3.34], [6.56, 5.61, 3.99], [8.01, 8.02, 4.63], [6.56, 1.68, 5.36], [8.01, 4.14, 6.05], [6.56, 6.59, 6.79], [7.98, 0.22, 7.42], [6.56, 2.7, 8.08], [7.99, 5.15, 8.82], [8.02, 1.22, 10.05], [6.56, 3.68, 10.88], [8.02, 6.03, 11.53], [6.57, 8.44, 11.95], [8.01, 2.08, 12.76], [6.56, 6.53, 13.95], [8.02, 4.12, 14.62], [6.56, 1.68, 15.2], [8.02, 8.08, 15.88], [6.56, 5.63, 16.67], [8.02, 3.17, 17.36], [6.56, 0.74, 17.99], [8.02, 7.08, 18.71], [6.56, 4.63, 19.41], [8.02, 2.2, 20.09], [6.56, 8.52, 20.76], [8.02, 6.06, 21.46], [6.56, 3.66, 22.19], [8.02, 1.24, 22.82], [6.56, 7.52, 23.48], [8.02, 5.07, 24.3], [2.19, 1.24, 10.06]], "top_of_the_easiest_route_A": [[2.19, 2.27, 0.62], [0.73, 4.65, 1.27], [2.19, 7.1, 1.82], [0.73, 2.72, 25.0], [2.19, 0.27, 25.54], [0.73, 6.65, 26.2], [5.1, 2.27, 0.62], [3.65, 4.65, 1.27], [5.1, 7.1, 1.82], [3.65, 2.72, 25.0], [5.1, 0.27, 25.54], [3.65, 6.65, 26.2], [8.02, 2.27, 0.62], [6.56, 4.65, 1.27], [8.02, 7.1, 1.82], [6.56, 2.72, 25.0], [8.02, 0.27, 25.54], [6.56, 6.65, 26.2], [0.72, 0.7, 2.52], [2.17, 3.15, 3.34], [0.71, 5.62, 4.0], [2.16, 8.04, 4.63], [0.7, 1.7, 5.39], [2.14, 4.16, 6.07], [0.69, 6.61, 6.76], [2.12, 0.28, 7.46], [0.68, 2.74, 8.16], [2.12, 5.17, 8.84], [0.66, 7.63, 9.63], [2.09, 1.26, 10.24], [0.72, 3.67, 11.03], [2.16, 6.08, 11.61], [0.75, 7.04, 13.82], [1.57, 4.41, 14.36], [0.76, 1.77, 15.14], [2.25, 8.15, 15.91], [0.71, 5.73, 16.62], [2.17, 3.25, 17.2], [0.75, 0.84, 17.98], [2.2, 7.14, 18.69], [0.74, 4.66, 19.35], [2.2, 2.26, 20.06], [0.74, 8.56, 20.75], [2.19, 6.09, 21.43], [0.74, 3.68, 22.17], [2.19, 1.26, 22.82], [0.74, 7.52, 23.47], [2.19, 5.08, 24.29], [3.64, 0.7, 2.52], [5.09, 3.14, 3.33], [3.62, 5.62, 3.99], [5.08, 8.04, 4.62], [3.61, 1.69, 5.37], [5.06, 4.16, 6.04], [3.59, 6.6, 6.73], [5.05, 0.27, 7.41], [3.58, 2.72, 8.11], [5.06, 5.17, 8.78], [3.57, 7.58, 9.5], [5.04, 1.26, 10.13], [3.66, 3.74, 10.84], [5.07, 6.1, 11.61], [2.45, 11.05, 12.88], [5.25, 2.16, 12.8], [3.64, 6.43, 14.03], [5.27, 4.17, 14.67], [3.74, 1.76, 15.26], [5.13, 8.06, 15.91], [3.64, 5.62, 16.67], [5.13, 3.21, 17.36], [3.66, 0.8, 18.0], [5.11, 7.12, 18.73], [3.64, 4.66, 19.38], [5.11, 2.24, 20.09], [3.65, 8.56, 20.77], [5.11, 6.08, 21.45], [3.65, 3.68, 22.18], [5.11, 1.25, 22.83], [3.65, 7.52, 23.48], [5.11, 5.08, 24.29], [6.56, 0.7, 2.52], [8.01, 3.14, 3.34], [6.54, 5.61, 3.99], [8.0, 8.04, 4.62], [6.53, 1.7, 5.36], [7.99, 4.16, 6.06], [6.52, 6.6, 6.72], [7.98, 0.27, 7.42], [6.5, 2.74, 8.09], [8.01, 5.17, 8.83], [6.52, 7.57, 9.46], [7.93, 1.32, 10.15], [6.56, 3.75, 10.86], [8.02, 6.1, 11.62], [3.53, 8.54, 12.24], [6.52, -0.22, 12.16], [6.64, 6.51, 14.03], [7.89, 3.33, 13.33], [6.63, 1.7, 15.22], [8.05, 8.14, 15.91], [6.61, 5.65, 16.69], [8.05, 3.25, 17.24], [6.59, 0.8, 18.0], [8.04, 7.13, 18.7], [6.58, 4.66, 19.4], [8.04, 2.25, 20.08], [6.58, 8.55, 20.77], [8.03, 6.08, 21.44], [6.57, 3.68, 22.19], [8.03, 1.25, 22.83], [6.57, 7.52, 23.48], [8.02, 5.08, 24.29], [0.3, 9.44, 12.58]]}, "notes_on_the_results": {"doubts": ["For Pd as an interstitial, or on a site beside an interstitial Au atom, at the boundary: at its highest point along [1-10] the two sides have sheared by 0.5 Å, which one defect couldn't do to a wide boundary, so that barrier may depend on the cell's width.", "For Pd as an interstitial, or on a site beside an interstitial Au atom, at the boundary: its highest hop along [1-10] moves 8 atoms at once, by 12.9 Å in all, in a cell only 8.7 Å wide, so its barrier may depend on that width.", "For Pd as an interstitial, or on a site beside an interstitial Au atom, at the boundary: its highest hop along [11-4] moves 3 atoms at once, by 7.4 Å in all, in a cell only 8.7 Å wide, so its barrier may depend on that width."]}, "run_times": ["search for forms and paths on the learned potential PET-MAD, 27 runs (107 to 115 atoms): 2 to 2,453 s each on 8 vCPUs (AMD EPYC).", "search for forms and paths on the learned potential PET-MAD, 2 runs (113 to 115 atoms): 600 to 4,796 s each on 16 vCPUs (AMD EPYC, Intel Xeon).", "r²SCAN relaxations of forms, paths and saddles in the DFT code, 84 runs (107 to 115 atoms): 142 to 4,559 s each on 8 vCPUs (AMD EPYC, Intel Xeon).", "r²SCAN single point, with a search for lower electronic states, in the DFT code, 31 runs (107 to 115 atoms): 30 to 50 s each on one H200.", "PBEsol stresses of the perfect crystal, for its lattice, in the DFT code (1 atoms): 5 s on 16 vCPUs (AMD EPYC).", "PBEsol single point, with a search for lower electronic states, in the DFT code, 16 runs (107 to 115 atoms): 18 to 40 s each on one H200.", "RPBE stresses of the perfect crystal, for its lattice, in the DFT code (1 atoms): 8 s on 16 vCPUs (AMD EPYC).", "RPBE single point, with a search for lower electronic states, in the DFT code, 16 runs (107 to 115 atoms): 13 to 26 s each on one H200.", "r²SCAN single point, with a search for lower electronic states, in the DFT code, 2 runs (107 to 114 atoms): 34 to 44 s each on one H100.", "PBEsol single point, with a search for lower electronic states, in the DFT code, 2 runs (108 to 114 atoms): 100 to 260 s each on 16 vCPUs (AMD EPYC).", "RPBE single point, with a search for lower electronic states, in the DFT code, 2 runs (108 to 114 atoms): 82 to 260 s each on 16 vCPUs (AMD EPYC)."]}